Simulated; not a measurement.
{"property": "binding of a point defect to a dislocation", "host": "Ag", "host_structure": "fcc", "dislocation": "1/2⟨110⟩ edge dislocation", "burgers_vector": "1/2⟨110⟩, 2.87 Å long", "line": "⟨112⟩", "glide_plane": "{111}", "defect": "interstitial B", "series": ["Interstitials at the 1/2⟨110⟩ edge dislocation in Ag, by defect", "Interstitial B at the dislocations of Ag, by dislocation", "Interstitial B at the 1/2⟨110⟩ edge dislocation in fcc elements, by host"], "definition": "The defect's energy in the perfect crystal less that at its best place found at the core, each over the same cell without it, so that a positive value means attraction. The defect is defined by the atoms added and removed, and may take any shape.", "cell": "A periodic cell of 744 atoms, 9.9 Å long along the line, has two straight dislocations of opposite sign. Each lies 25 Å from the nearest other, and the cell was strained to cancel its mean normal stresses across the line, which leaves shear stresses of up to 0.5 GPa. Like dislocations repeat every 45 Å on a glide plane, which makes a split or spread core narrower than a lone one. One dislocation takes the defect.", "method": "Plane-wave PAW DFT in our DFT code, at 0 K, with no vibrations or spin–orbit coupling. Every run has a cutoff of 330 eV (the middle of its fade, and below the program's default for many elements), with our DFT code's larger frozen core for Ag, and Gaussian smearing of 0.25 eV. PBEsol relaxed the structures, at its own lattice. The values in r²SCAN and RPBE are single points on those, scaled to each one's own volume. Each supercell's energy follows our DFT code's search for lower electronic states, magnetic ones included. The reference is a perfect supercell of 288 atoms with the same length along the line. Forces are under 0.02 eV/Å, with the atoms over 11 Å across the line from the defect held, on a 1×1×2 k-mesh that is shifted by a quarter step. Half-shifted meshes of 2×2×6 and 3×3×6 in the two cells, run from the same moments with no new search, change PBEsol's binding by +0.02 eV, which is added to each method's value. They also decide between places within 0.08 eV.", "search": "At the core the learned potential PET-MAD made 72 relaxations, from unlike hollows and other places and from random leaps. DFT relaxed 4 structures: the lowest of those. The perfect crystal was searched likewise, with 1 in DFT.", "known_errors": "This kind of calculation narrowly missed its check against measurements. r²SCAN gave 9 of 13 bindings within a factor of 1.5 (median error 18%), while H in Al, N in Fe, O in Ta and Ag in Al were 36 to 70% too weak. Differences between like cases had 13 of 16 signs right, but a median error of 53%, where 50% was allowed. That covers only the hosts Al, Fe, Ni, Cu, Ag, Ta and W. In a test with embedded-atom potentials, this cell bound a vacancy 16% more strongly in Al and 26% more strongly in Cu than a cell over twice as wide. In 5 DFT repeats, a line at least half as long again changed the binding by 0.015 eV (3%) on average. In 11 random cases, a search twice as wide and from another seed changed none by over 0.03 eV (3%). On nine bindings in Al, Cu, Mo and W, eight of them in smaller cells, r²SCAN in VASP differed by 0.012 eV (2%) on average, and by at most 0.035 eV (9%). On 27 in Al, Nb and Ta it differed by 0.029 eV (4%) on average, and most for Fe, whose moments differed too: by 0.12 eV (14%) in Ta, and by 0.23 eV in Nb, where our DFT code found no binding. In 58 tests of r²SCAN, PBEsol and RPBE on small cells, these settings gave forces within 0.5% of those at 600 eV with the default cores.", "binding_energy_eV": {"PBEsol": 0.29, "r²SCAN": 0.29, "RPBE": 0.2}, "agreement": "All find attraction. They span 0.09 eV, or 35% of their mean size.", "by_place": {"about": "PBEsol's binding at each unlike place that it relaxed, on the relaxations' mesh, plus the finer meshes' change of the best place's binding. So the other rows can be 0.1 eV off.", "columns": ["x from the core's middle (Å)", "y", "the clean site's volume (% over the crystal's)", "nearest atoms", "binding (eV)"], "rows": [[6.1, 2.6, 4.2, "6 Ag at 2.14–2.22 Å", 0.29], [0.0, 2.7, 3.5, "6 Ag at 2.12–2.20 Å", 0.27], [-1.4, 0.5, 1.3, "6 Ag at 2.13–2.24 Å", 0.23]]}, "structures_in_PBEsol": {"about": "Of the main states. Atoms are given in Å from the guest, with z along the line, and at the core y normal to {111}. The crystal's nearest neighbours are 2.87 Å apart. An interstitial's clean site is the six nearest atoms of the clean cell. A Löwdin charge depends on its basis, and suits only a comparison of the two places.", "clean_core": {"atoms_unlike_the_crystal's_by_common_neighbour_analysis_in_4.96_ang_of_line": {"hcp": 12, "other": 9}}, "at_the_core": {"ang_from_the_core's_middle": 6.6, "side": "away from the extra half-plane (stretched)", "clean_site's_Voronoi_volume_percent_over_the_crystal's": 4.2, "nearest_atoms": "6 Ag at 2.14–2.22 Å", "host_atoms_that_moved_over_0.3_bonds": 0, "Lowdin_charge_e": -1.26, "moment_added_to_the_cell_muB": 0.0, "atoms": ["B 0.00 0.00 0.00", "Ag 0.16 -1.19 -1.78", "Ag -0.01 1.27 1.73", "Ag -1.58 1.19 -0.91", "Ag 1.70 -1.09 0.83", "Ag -1.60 -1.13 0.99", "Ag 1.57 1.26 -0.95", "Ag -0.05 3.49 -0.15", "Ag 0.06 -1.09 3.38", "Ag 0.01 1.19 -3.40", "Ag 0.80 -3.50 -0.29", "Ag -3.06 -1.13 -1.53", "Ag 3.04 1.32 1.55", "Ag -3.06 1.19 1.65", "Ag 3.18 -0.99 -1.73", "Ag -1.93 -3.51 -0.45", "Ag -0.56 -3.51 2.12"]}, "in_the_perfect_crystal": {"nearest_atoms": "6 Ag at 2.15 Å", "host_atoms_that_moved_over_0.3_bonds": 0, "Lowdin_charge_e": -1.26, "moment_added_to_the_cell_muB": 0.0, "atoms": ["B 0.00 0.00 0.00", "Ag 0.00 1.25 1.75", "Ag 0.00 -1.25 -1.75", "Ag -1.52 -1.24 0.87", "Ag -1.52 1.24 -0.87", "Ag 1.52 1.24 -0.87", "Ag 1.53 -1.24 0.87", "Ag 0.00 1.17 -3.32", "Ag 0.00 -1.17 3.32", "Ag -2.88 -1.18 -1.66", "Ag -2.89 1.18 1.66", "Ag 2.89 1.18 1.66", "Ag 0.00 3.53 -0.01", "Ag 0.00 -3.54 0.01", "Ag 2.89 -1.18 -1.66"]}}, "run_times": ["PBEsol relaxation of the host alone in the dipole's cell, with a search for lower electronic states, in our DFT code (744 atoms): 207 s on one H200.", "a search of a defect's sites and shapes, with the learned potential PET-MAD, 2 runs (288 to 744 atoms): 314 to 441 s each on 16 vCPUs (AMD EPYC).", "PBEsol relaxation of the defect in the dipole's cell, with a search for lower electronic states, in our DFT code, 4 runs (745 atoms): 216 to 222 s each on one H100.", "PBEsol single point of the host alone in the dipole's cell, on a finer mesh, in our DFT code (744 atoms): 96 s on one H200.", "PBEsol single point of the defect in the dipole's cell, on a finer mesh, in our DFT code, 3 runs (745 atoms): 241 to 262 s each on one H100.", "r²SCAN single point of the defect in the dipole's cell, with a search for lower electronic states, in our DFT code (745 atoms): 352 s on one H100.", "r²SCAN single point of the host alone in the dipole's cell, with a search for lower electronic states, in our DFT code (744 atoms): 300 s on one H100.", "RPBE single point of the defect in the dipole's cell, with a search for lower electronic states, in our DFT code (745 atoms): 207 s on one H100.", "RPBE single point of the host alone in the dipole's cell, with a search for lower electronic states, in our DFT code (744 atoms): 197 s on one H200.", "PBEsol relaxation of the host alone in the perfect supercell, with a search for lower electronic states, in our DFT code (288 atoms): 394 s on 32 vCPUs (AMD EPYC).", "PBEsol relaxation of the defect in the perfect supercell, with a search for lower electronic states, in our DFT code (289 atoms): 31 s on one H100.", "PBEsol single point of the host alone in the perfect supercell, on a finer mesh, in our DFT code (288 atoms): 27 s on one H200.", "PBEsol single point of the defect in the perfect supercell, on a finer mesh, in our DFT code (289 atoms): 32 s on one H100.", "r²SCAN single point of the defect in the perfect supercell, with a search for lower electronic states, in our DFT code (289 atoms): 44 s on one H100.", "r²SCAN single point of the host alone in the perfect supercell, with a search for lower electronic states, in our DFT code (288 atoms): 821 s on 32 vCPUs (AMD EPYC).", "RPBE single point of the defect in the perfect supercell, with a search for lower electronic states, in our DFT code (289 atoms): 28 s on one H100.", "RPBE single point of the host alone in the perfect supercell, with a search for lower electronic states, in our DFT code (288 atoms): 510 s on 32 vCPUs (AMD EPYC)."]}